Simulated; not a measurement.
{"material": "amorphous Ge₃₀Sb₁₃Se₄₄.₅S₁₂.₅", "family": "chalcogenide glasses", "design": {"Ge": 30, "As": 0, "Sb": 13, "Si": 0, "Ga": 0, "chalcogens": {"Se": 78, "S": 22}}, "nominal_atomic_percent": {"Ge": 30, "Sb": 13, "Se": 44.46, "S": 12.54}, "method": "One small cell of this glass, which a learned potential quenched from the melt. r²SCAN-D3 in the DFT code relaxed the atoms without spin, in a cell whose volume the potential had set, and HSE06 was run on the result. A gap lies between a cell's highest filled and lowest empty levels at Γ. The gap without tail states leaves about four orbitals per hundred atoms out of each band. The formation energy is from the elements' crystals, with no correction. The quench is many orders of magnitude faster than any real melt's, and the glass has no hydrogen or pores, so a deposited film may be denser or lighter. This composition may crystallise or unmix when it is really melted. In tests r²SCAN-D3 lowered the potential's resting cells by 20 to 75 meV/atom, so the potential's structures are approximate.", "check_against_measurements": "None of these values has been checked against measurements.", "atoms_in_the_cell": {"Ge": 24, "S": 10, "Sb": 10, "Se": 36}, "shows_crystalline_order": false, "formation_energy_ev_per_atom": -0.176, "r2scan_gap_ev": 1.268, "r2scan_gap_without_tail_states_ev": 1.598, "hse06_gap_ev": 1.664, "hse06_gap_without_tail_states_ev": 2.019, "relaxation": {"converged": true, "steps": 25, "energy_change_ev": -6.381, "largest_force_left_ev_per_angstrom": 0.048}, "structure_from_the_learned_potential": {"cubic_cell_side_angstrom": 13.214, "positions_angstrom": {"Ge": [[3.283, 9.427, 1.469], [3.234, 3.989, 9.431], [5.646, 6.6, 9.588], [10.131, 5.884, 4.83], [12.514, 12.754, 3.899], [12.576, 8.86, 4.336], [3.308, 1.522, 4.766], [0.246, 12.344, 0.012], [12.051, 11.209, 1.856], [6.029, 2.861, 6.929], [0.853, 3.982, 11.684], [6.077, 7.583, 13.128], [2.678, 7.129, 11.829], [8.901, 9.222, 10.394], [10.651, 12.955, 9.99], [4.276, 12.678, 1.182], [6.399, 2.632, 0.006], [11.117, 11.307, 6.775], [6.209, 10.09, 8.097], [8.138, 12.728, 8.686], [7.105, 1.202, 3.818], [0.105, 5.342, 2.888], [8.925, 12.739, 1.324], [9.743, 1.937, 12.83]], "S": [[2.628, 0.581, 2.762], [10.399, 12.735, 4.934], [12.724, 9.053, 2.155], [2.192, 13.012, 10.215], [6.459, 4.844, 10.655], [10.492, 1.112, 1.601], [5.778, 5.786, 1.184], [2.723, 10.031, 3.547], [10.712, 7.863, 9.766], [1.742, 1.174, 6.301]], "Sb": [[2.783, 2.693, 1.34], [8.841, 5.357, 11.026], [0.705, 11.381, 9.189], [4.878, 9.612, 4.639], [12.272, 7.87, 11.712], [1.121, 3.569, 5.976], [6.871, 6.89, 3.176], [3.896, 12.944, 8.458], [9.387, 1.94, 5.108], [12.247, 7.156, 7.195]], "Se": [[7.235, 12.257, 2.886], [10.416, 8.282, 5.464], [8.417, 7.628, 12.441], [9.885, 10.655, 0.929], [8.897, 4.103, 0.149], [0.728, 6.997, 5.034], [4.725, 8.278, 11.173], [7.793, 11.248, 6.761], [1.15, 7.751, 10.148], [3.948, 5.83, 8.094], [7.363, 7.942, 8.521], [5.401, 0.622, 5.54], [12.286, 0.011, 8.103], [11.18, 1.948, 10.974], [4.054, 9.738, 7.148], [12.269, 11.285, 11.246], [0.933, 3.371, 9.386], [6.025, 2.809, 2.473], [2.536, 11.145, 13.129], [2.205, 7.375, 0.91], [10.897, 5.723, 2.624], [4.869, 2.148, 9.171], [0.118, 10.858, 5.47], [5.713, 9.491, 1.326], [3.248, 4.74, 11.848], [4.048, 1.295, 12.712], [11.149, 4.872, 6.731], [12.985, 3.079, 3.833], [4.678, 7.026, 4.491], [0.539, 2.251, 0.076], [7.911, 5.041, 4.792], [5.872, 11.712, 9.887], [7.852, 0.422, 12.521], [12.181, 5.299, 12.271], [3.406, 3.894, 4.682], [8.313, 1.883, 7.572]]}}, "structure_relaxed_by_dft": {"cubic_cell_side_angstrom": 13.214, "positions_angstrom": {"Ge": [[3.763, 9.742, 1.315], [2.9, 3.605, 9.735], [5.467, 6.387, 8.877], [10.175, 5.956, 4.824], [12.575, 12.732, 4.053], [12.394, 8.819, 4.35], [3.442, 1.294, 4.836], [0.667, 12.604, 0.07], [12.386, 11.32, 1.829], [6.266, 2.6, 6.844], [0.363, 4.332, 11.801], [5.805, 7.238, 12.803], [2.732, 7.433, 11.638], [8.912, 9.354, 10.596], [10.448, 12.634, 10.349], [4.455, 0.139, 1.26], [6.224, 3.314, 0.2], [10.714, 11.28, 6.751], [6.516, 10.138, 8.151], [7.526, 13.089, 9.317], [7.283, 0.932, 3.751], [13.182, 5.468, 2.558], [8.869, 12.477, 1.207], [9.43, 1.796, 12.816]], "S": [[2.555, 0.728, 2.789], [10.297, 12.661, 4.824], [12.867, 9.129, 2.205], [2.207, 13.162, 9.884], [6.175, 4.803, 10.639], [10.182, 1.058, 1.613], [5.651, 5.331, 1.383], [3.368, 10.339, 3.443], [10.891, 8.394, 9.826], [2.245, 0.293, 6.39]], "Sb": [[2.343, 3.071, 1.722], [8.551, 5.27, 10.911], [0.598, 11.524, 9.109], [5.381, 9.42, 4.562], [12.231, 8.338, 11.844], [0.924, 3.347, 6.152], [6.986, 6.54, 3.075], [3.963, 12.73, 8.186], [9.555, 1.909, 4.902], [0.201, 5.974, 7.085]], "Se": [[7.419, 11.909, 2.951], [10.226, 8.343, 5.238], [8.366, 7.415, 12.388], [10.245, 10.695, 0.677], [8.854, 4.037, 0.088], [0.688, 6.945, 4.663], [4.581, 8.269, 10.467], [7.734, 11.879, 7.09], [1.008, 8.119, 10.226], [3.254, 5.452, 8.237], [7.984, 8.353, 8.502], [5.582, 0.367, 5.45], [11.839, 13.119, 8.225], [10.891, 1.754, 11.018], [4.479, 9.51, 7.02], [12.61, 11.408, 11.414], [0.312, 3.536, 9.583], [5.992, 2.513, 2.628], [2.983, 11.488, 13.115], [2.608, 7.722, 0.791], [10.738, 5.681, 2.577], [5.465, 1.557, 9.022], [13.162, 10.773, 5.518], [6.066, 9.381, 0.954], [2.724, 5.02, 12.023], [3.595, 1.87, 12.931], [11.055, 4.825, 6.704], [13.184, 3.199, 3.733], [4.775, 6.942, 4.333], [0.03, 2.846, 0.467], [7.97, 5.03, 4.997], [5.924, 11.288, 10.149], [7.599, 0.256, 12.624], [11.822, 5.773, 12.393], [3.381, 3.608, 5.232], [8.671, 1.999, 7.304]]}}, "run_times": ["a learned potential's quench at 0.5 K/ps in LAMMPS, 4 melts to a run, 4 runs (399 to 400 atoms): 6,016 to 7,805 s each on 4 vCPUs (AMD EPYC).", "a learned potential's quench of 6 small cells in LAMMPS (79 atoms): 292 s on 4 vCPUs (AMD EPYC).", "r²SCAN-D3 relaxation, 6 runs (78 to 82 atoms): 146 to 505 s each on 16 vCPUs (AMD EPYC).", "r²SCAN-D3 single point, 6 runs (78 to 82 atoms): 10 to 22 s each on 16 vCPUs (AMD EPYC, Intel Xeon).", "HSE06 single point, 6 runs (78 to 82 atoms): 27 to 70 s each on 16 vCPUs (AMD EPYC, Intel Xeon)."]}